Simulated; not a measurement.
{"subject": "Segregation of As to the Σ5 (310)[001] symmetric tilt boundary of Cu (fcc)", "series": ["Guests at the Σ5 (310)[001] symmetric tilt boundary of Cu (fcc), in which the guest changes", "As at the grain boundaries of Cu (fcc), in which the boundary changes", "As at the Σ5 (310)[001] symmetric tilt boundary of fcc metals, in which the host changes"], "method": "Plane-wave PAW r²SCAN, at a cutoff of 450 eV, with no spin–orbit coupling, zero-point energy or entropy. The periodic cell has 160 sites and one guest for every 0.81 nm² of the boundary, 9.1 Å from its images. Its size is fixed, and its second boundary, whose atoms are held, is 11.6 Å away. The learned potential PET-MAD proposed forms at the boundary from 22 starts. r²SCAN relaxed 6 of those forms, mostly the likeliest to be lowest. The perfect crystal, in a cell of 108 sites, was searched likewise. The starts had the guest both on sites and in holes, and an atom that it replaces goes to the perfect crystal. A guest beside a vacancy wasn't tried, and a large one may lie lower there. Relaxations ran to 0.015 eV/Å, looser than the program's default, on 4 k-points with a Gaussian smearing of 0.25 eV. Each energy is a single point on 32 k-points, at a smearing of 0.15 eV, with a search for lower electronic states, extrapolated to no smearing. In those the program solves a few k-points and interpolates to the rest, which isn't its default, and the search's trials take a coarser mesh. The other cells' meshes are about as dense. The other methods are such single points on r²SCAN's lowest structures, scaled to their own volume of Cu: PBEsol (360 eV, lengths × 0.9964) and RPBE (360 eV, lengths × 1.0269). Neighbours are an element's atoms up to 1.25 times as far as its nearest. A segregation energy is a form's energy less that of the guest's lowest form in the perfect crystal, so a negative one means that the boundary binds it. Whether the guest would dissolve or precipitate isn't tested.", "known_errors": "In our tests on 14 cases in metals, twice the area moved the lowest segregation energy by 0.04 eV on average (6% of the mean size, and at most 0.20 eV), and the change in the work of separation by 0.05 eV on average (5% of the mean size, and at most 0.39 eV). Harder searches on other potentials found a form over 0.05 eV lower, in the bulk or at the boundary, in none of 40 random cases, and on the faces in 1 of 40.", "lab_check": "This sort missed its lab check, of segregation energies in metals. Differences between guests' enthalpies in one metal were off by 0.43 eV, or 139% of their measured size. The median of three of our higher-energy boundaries stood for a polycrystal. Ours is the lowest site's energy at 0 K, while a measurement is made hot, and averages over many sites.", "clean_boundary": {"method": "r²SCAN", "crystal": "fcc", "sigma": 5, "disorientation_deg": 36.87, "energy_J_m2": 0.972, "excess_volume_A": 0.33, "work_of_separation_J_m2": 2.82, "roomiest_hole_radius_A": 2.03, "roomiest_hole_radius_in_the_bulk_A": 1.79, "repeat_in_coincidence_cells": 1, "found_by": "A search of 1,189 trials on interatomic potentials, ranked by the learned PET-MAD, varied the grains' slide, the boundary's number of atoms and its repeat, at the crystal's composition. r²SCAN relaxed the lowest candidates, and this is the lowest of those that ended soundly, or the simplest that ties with it."}, "in_the_perfect_crystal": [{"form": "in place of Cu", "r²SCAN": {"site_without_the_guest": {"neighbours": "12 Cu at a mean 2.53 Å", "Voronoi_volume_A3": 11.4}, "guest_to_neighbours_A": {"Cu": [2.57, 2.57, 2.57, 2.57, 2.57, 2.57, 2.57, 2.57, 2.57, 2.57, 2.57, 2.57]}, "guest_Voronoi_volume_A3": 12.0, "largest_move_of_the_host_A": 0.04, "guest_Bader_charge_e": -0.37}}], "at_the_boundary": [{"form": "in place of Cu, 1.1 Å from the plane", "such_places_per_nm2": 9.89, "r²SCAN": {"site_without_the_guest": {"neighbours": "10 Cu at a mean 2.49 Å", "Voronoi_volume_A3": 11.9}, "guest_to_neighbours_A": {"Cu": [2.3, 2.45, 2.45, 2.45, 2.49, 2.56, 2.56, 2.59, 2.75, 2.76]}, "guest_Voronoi_volume_A3": 12.6, "largest_move_of_the_host_A": 0.13, "guest_Bader_charge_e": -0.4, "segregation_energy_eV": -0.65}}, {"form": "in place of Cu, on the plane (the tightest site)", "such_places_per_nm2": 4.95, "r²SCAN": {"site_without_the_guest": {"neighbours": "10 Cu at a mean 2.47 Å", "Voronoi_volume_A3": 11.4}, "guest_to_neighbours_A": {"Cu": [2.44, 2.44, 2.46, 2.46, 2.46, 2.46, 2.56, 2.56, 2.64, 2.64]}, "guest_Voronoi_volume_A3": 12.0, "largest_move_of_the_host_A": 0.09, "guest_Bader_charge_e": -0.45, "segregation_energy_eV": -0.59}}, {"form": "in place of Cu, on the plane (the roomiest site)", "such_places_per_nm2": 4.95, "r²SCAN": {"site_without_the_guest": {"neighbours": "14 Cu at a mean 2.75 Å", "Voronoi_volume_A3": 14.1}, "guest_to_neighbours_A": {"Cu": [2.59, 2.59, 2.59, 2.59, 2.61, 2.62, 2.85, 2.88, 2.88, 2.94, 2.98, 2.98, 2.98, 3.01]}, "guest_Voronoi_volume_A3": 14.6, "largest_move_of_the_host_A": 0.08, "guest_Bader_charge_e": -0.28, "segregation_energy_eV": -0.3}}, {"form": "in place of Cu, 1.6 Å from the plane", "such_places_per_nm2": 9.89, "r²SCAN": {"site_without_the_guest": {"neighbours": "11 Cu at a mean 2.54 Å", "Voronoi_volume_A3": 12.2}, "guest_to_neighbours_A": {"Cu": [2.43, 2.44, 2.53, 2.56, 2.56, 2.57, 2.57, 2.57, 2.57, 2.58]}, "guest_Voronoi_volume_A3": 12.8, "largest_move_of_the_host_A": 0.23, "guest_Bader_charge_e": -0.34, "segregation_energy_eV": -0.28}}, {"form": "in place of Cu, 2.1 Å from the plane", "such_places_per_nm2": 9.89, "r²SCAN": {"site_without_the_guest": {"neighbours": "12 Cu at a mean 2.56 Å", "Voronoi_volume_A3": 11.8}, "guest_to_neighbours_A": {"Cu": [2.4, 2.44, 2.55, 2.55, 2.57, 2.57, 2.58, 2.58, 2.59, 2.6]}, "guest_Voronoi_volume_A3": 12.6, "largest_move_of_the_host_A": 0.25, "guest_Bader_charge_e": -0.37, "segregation_energy_eV": -0.23}}, {"form": "in place of Cu, 2.7 Å from the plane", "such_places_per_nm2": 9.89, "r²SCAN": {"site_without_the_guest": {"neighbours": "12 Cu at a mean 2.55 Å", "Voronoi_volume_A3": 11.6}, "guest_to_neighbours_A": {"Cu": [2.45, 2.46, 2.53, 2.55, 2.55, 2.56, 2.56, 2.57, 2.6, 2.6, 2.65]}, "guest_Voronoi_volume_A3": 12.2, "largest_move_of_the_host_A": 0.25, "guest_Bader_charge_e": -0.37, "segregation_energy_eV": -0.16}}], "lowest_form": {"segregation_energy_eV": {"r²SCAN": -0.65, "PBEsol": -0.6, "RPBE": -0.52}, "agreement": "The methods agree on the sign. In r²SCAN, PBEsol and RPBE the boundary binds the guest. They span 0.13 eV, or 20% of the largest."}, "cohesion": {"method": "The cell is parted at the weakest cut that was found for the clean boundary (others may be as weak) by 13 Å of vacuum, with a dipole correction, and relaxed. The change in the work of separation is the guest's energy on the faces less that in its lowest form at the boundary (Rice and Wang's measure), so a positive one strengthens it and a negative one embrittles it. This is ideal brittle parting, with no plasticity, and it matters only as far as the guest gathers there. r²SCAN relaxed 3 of the potential's forms on the faces.", "lab_check": "This sort passed its lab check, of the sign of a guest's effect on cohesion in metals. Most of those measurements are loose, and the size of the change is unchecked.", "with_the_guest_in_its_lowest_form_on_or_just_under_either_face": {"form": "added, 0.6 Å beyond the outermost plane of a face", "r²SCAN": {"guest_to_neighbours_A": {"Cu": [2.47, 2.47, 2.48, 2.48, 2.48, 2.5]}, "largest_move_of_the_host_A": 0.13, "guest_Bader_charge_e": -0.41, "change_in_work_function_eV": 0.17, "segregation_energy_eV": -1.86}, "change_in_work_of_separation_eV_per_guest": {"r²SCAN": -1.2, "PBEsol": -1.09, "RPBE": -0.96}, "at_this_coverage": {"r²SCAN": {"J_m2": -0.24, "percent_of_the_clean_work": -8.4}}, "agreement": "The methods agree on the sign. In r²SCAN, PBEsol and RPBE it lowers the work of separation of the boundary. They span 0.24 eV, or 20% of the largest."}, "with_the_guest_left_where_that_cut_finds_it": {"form": "in place of Cu, in the outermost plane of a face", "r²SCAN": {"site_without_the_guest": {"neighbours": "6 Cu at a mean 2.46 Å"}, "guest_to_neighbours_A": {"Cu": [2.48, 2.48, 2.5, 2.5, 2.5, 2.52]}, "largest_move_of_the_host_A": 0.08, "guest_Bader_charge_e": -0.37, "change_in_work_function_eV": 0.09, "segregation_energy_eV": -1.63}, "change_in_work_of_separation_eV_per_guest": {"r²SCAN": -0.98, "PBEsol": -0.89, "RPBE": -0.77}, "at_this_coverage": {"r²SCAN": {"J_m2": -0.19, "percent_of_the_clean_work": -6.9}}, "agreement": "The methods agree on the sign. In r²SCAN, PBEsol and RPBE it lowers the work of this parting, which isn't the easiest. They span 0.21 eV, or 21% of the largest."}}, "structure": {"about": "The lowest form at the boundary, relaxed in r²SCAN, in Å, from the guest outwards. The boundary is normal to z.", "cell": [[7.151, 5.654, 0.0], [-7.151, 5.654, 0.0], [0.0, 0.0, 23.268]], "atoms": "As 0.00 0.00 0.00; Cu 0.00 0.04 2.30; Cu 0.00 -2.25 -0.98; Cu -1.80 -0.55 -1.57; Cu 1.80 -0.55 -1.57; Cu 0.00 1.21 -2.17; Cu 1.80 1.78 -0.43; Cu -1.80 1.77 -0.43; Cu 0.00 2.32 1.16; Cu -1.85 -1.62 1.25; Cu 1.85 -1.62 1.24; Cu 0.00 -1.10 -3.28; Cu -3.60 0.02 0.01; Cu 3.60 0.02 0.01; Cu 0.00 3.47 -0.97; Cu 0.00 -3.42 1.16; Cu -1.79 1.77 2.74; Cu 1.79 1.77 2.74; Cu 0.00 -2.21 3.26; Cu -3.57 0.03 2.31; Cu 3.57 0.03 2.31; Cu 1.79 -2.79 -2.70; Cu -1.79 -2.79 -2.70; Cu 1.79 0.61 -3.84; Cu -1.79 0.61 -3.84; Cu -1.78 -0.54 3.87; Cu 1.79 -0.54 3.87; Cu 3.58 -2.21 -0.95; Cu -3.58 -2.21 -0.95; Cu -1.79 -3.90 -0.42; Cu 1.79 -3.91 -0.42; Cu 1.79 2.88 -2.70; Cu -1.79 2.88 -2.70; Cu 3.57 1.19 -2.15; Cu -3.57 1.19 -2.15; Cu -3.56 2.24 1.15; Cu 3.57 2.25 1.15; Cu 0.00 1.20 4.45; Cu 1.80 4.10 1.15; Cu -1.81 4.10 1.16; Cu 0.00 3.45 3.28; Cu 3.57 -1.09 -3.25; Cu -3.57 -1.09 -3.25; Cu 0.00 -4.47 -2.15; Cu 0.00 2.31 -4.40; Cu -1.79 -3.91 2.72; Cu 1.79 -3.91 2.72; Cu 3.57 -2.20 3.25; Cu -3.57 -2.20 3.26; Cu -1.79 -1.66 -4.96; Cu 1.79 -1.66 -4.96; Cu 0.00 0.05 -5.53; Cu 0.00 -3.35 -4.40; Cu 0.00 4.56 -3.26; Cu -5.36 -0.54 -1.57; Cu 5.36 -0.54 -1.57; Cu 0.00 -5.63 0.00; Cu 0.00 -1.09 5.55; Cu -3.58 1.20 4.45; Cu 3.58 1.20 4.46; Cu 1.79 -2.78 4.99; Cu -1.79 -2.78 4.99; Cu -1.79 2.88 4.99; Cu 1.79 2.88 4.99; Cu 0.00 -5.65 2.30; Cu 3.58 2.30 -4.41; Cu -3.58 2.31 -4.41; Cu 0.00 -4.46 4.45; Cu -1.79 0.61 6.13; Cu 1.79 0.61 6.13; Cu 3.57 0.04 -5.52; Cu -3.58 0.04 -5.52; Cu 1.79 1.74 -6.11; Cu -1.79 1.74 -6.11; Cu 1.79 4.00 -4.96; Cu -1.79 4.00 -4.96; Cu 5.36 0.60 -3.83; Cu -5.36 0.60 -3.83; Cu -5.36 -0.54 3.86; Cu 5.36 -0.54 3.87; Cu 3.57 -1.09 5.55; Cu -3.57 -1.09 5.55; Cu 0.00 -2.22 -6.66; Cu 0.00 2.31 6.69; Cu 0.00 4.57 5.55; Cu 1.79 -0.54 -7.20; Cu -1.79 -0.54 -7.20; Cu -1.79 -3.92 -6.10; Cu 1.78 -3.92 -6.10; Cu 0.00 -3.34 6.70; Cu 0.00 3.43 -6.66; Cu 1.79 -1.66 7.25; Cu -1.79 -1.66 7.25; Cu 0.00 0.04 7.82; Cu 0.00 -5.62 -5.52; Cu 0.00 1.20 -7.79; Cu 3.57 -2.22 -6.66; Cu -3.58 -2.22 -6.66; Cu -3.58 2.31 6.70; Cu 3.57 2.31 6.70; Cu 5.36 0.61 6.13; Cu -5.36 0.61 6.13; Cu -1.79 4.00 7.25; Cu 1.79 4.00 7.25; Cu 3.57 0.04 7.82; Cu -3.58 0.04 7.82; Cu 3.58 1.20 -7.79; Cu -3.58 1.20 -7.78; Cu -1.79 1.74 8.40; Cu 1.79 1.74 8.40; Cu 0.00 -4.46 -7.78; Cu 0.00 -1.10 -8.92; Cu 5.36 -0.55 -7.20; Cu -5.37 -0.55 -7.20; Cu 1.78 -2.80 -8.39; Cu -1.79 -2.80 -8.39; Cu 1.79 2.86 -8.39; Cu -1.79 2.86 -8.39; Cu 0.00 -2.22 8.96; Cu 1.78 -3.91 8.40; Cu -1.79 -3.91 8.40; Cu 1.78 0.63 -9.34; Cu -1.79 0.63 -9.34; Cu 0.00 3.43 8.96; Cu 0.00 -5.61 7.81; Cu 3.57 -1.10 -8.92; Cu 1.78 -0.54 9.49; Cu -3.58 -1.10 -8.92; Cu -1.79 -0.54 9.49; Cu 3.57 -2.22 8.96; Cu -3.58 -2.22 8.96; Cu 0.00 4.56 -8.92; Cu 0.00 1.20 10.08; Cu 0.00 2.21 -10.49; Cu 1.78 -1.60 -10.49; Cu -1.79 -1.60 -10.49; Cu 3.57 1.20 10.08; Cu -3.58 1.20 10.08; Cu 5.36 0.63 -9.34; Cu -5.37 0.63 -9.34; Cu 5.36 -0.54 9.49; Cu -5.37 -0.54 9.49; Cu 0.00 -4.46 10.08; Cu 0.00 -3.44 -10.49; Cu 1.78 -2.80 10.69; Cu -1.79 -2.80 10.68; Cu 1.79 2.86 10.68; Cu -1.79 2.86 10.68; Cu 0.00 -1.10 11.22; Cu 3.57 2.21 -10.49; Cu -3.58 2.21 -10.49; Cu 1.78 4.05 -10.49; Cu -1.79 4.05 -10.49; Cu 1.78 0.63 -11.63; Cu -1.79 0.63 -11.63; Cu 3.57 -1.10 11.22; Cu -3.58 -1.10 11.22; Cu 0.00 4.56 11.22; Cu 5.36 0.63 -11.63; Cu -5.37 0.63 -11.63"}, "run_times": ["relaxations with the learned potential PET-MAD, which propose the guest's sites, 3 runs (108 to 160 atoms): 93 to 193 s each on 16 vCPUs (AMD EPYC, Intel Xeon).", "r²SCAN relaxation, 12 runs (108 to 160 atoms): 87 to 425 s each on 8 vCPUs (AMD EPYC, Intel Xeon).", "r²SCAN single point, with a search for lower electronic states, in the DFT code, 10 runs (108 to 161 atoms): 354 to 1,837 s each on 16 vCPUs (AMD EPYC, Intel Xeon).", "PBEsol stresses of the perfect crystal, for its lattice, in the DFT code (1 atoms): 4 s on 16 vCPUs (AMD EPYC).", "PBEsol single point, with a search for lower electronic states, in the DFT code, 2 runs (108 atoms): 319 to 328 s each on 8 vCPUs (AMD EPYC).", "RPBE stresses of the perfect crystal, for its lattice, in the DFT code (1 atoms): 5 s on 16 vCPUs (AMD EPYC).", "RPBE single point, with a search for lower electronic states, in the DFT code, 2 runs (108 atoms): 351 to 466 s each on 8 vCPUs (AMD EPYC).", "r²SCAN single point, with a search for lower electronic states, in the DFT code, 2 runs (160 atoms): 67 to 87 s each on one H200.", "PBEsol single point, with a search for lower electronic states, in the DFT code, 4 runs (160 to 161 atoms): 600 to 1,048 s each on 16 vCPUs (AMD EPYC, Intel Xeon).", "PBEsol single point, with a search for lower electronic states, in the DFT code (160 atoms): 26 s on one H100.", "RPBE single point, with a search for lower electronic states, in the DFT code, 4 runs (160 to 161 atoms): 917 to 1,223 s each on 16 vCPUs (AMD EPYC, Intel Xeon).", "RPBE single point, with a search for lower electronic states, in the DFT code (160 atoms): 26 s on one H200.", "r²SCAN relaxation, 5 runs (160 to 161 atoms): 147 to 339 s each on 16 vCPUs (AMD EPYC, Intel Xeon)."]}